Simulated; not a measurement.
{"series": "The cleavage of bcc Fe, with Sb on Fe sites, 1 in 4 cells", "what_changes": "the plane", "about": "These values are gathered from the members' own records, and the series may have further members that aren't given here. A pair of members is compared in the methods that have both. The methods disagree on it if two put it in opposite orders, each by more than any stated margin, and it's otherwise too close to tell if one is within that margin. Signs are counted likewise. A percentage is null where the mean size is within the margin. Agreement between methods doesn't show that they're right.", "quantities": [{"quantity": "the change in the relaxed work of separation, in eV for each guest", "methods_and_checks": ["The work of separation is the energy to part the crystal at a cut, per unit area, and so is the sum of the two new faces' energies. The rigid one moves the two sides apart with no atom relaxed, and the traction is its slope with the opening. The relaxed work's change for each guest is the guest's energy on the new face less that in the crystal, which is the segregation energy in Rice and Wang's theory of embrittlement. A negative one weakens the crystal. The number of guests is fixed, as in a fast fracture, and every cell is neutral. PBEsol relaxed a member in VASP 6.6.1 (a patched build), and any other functional is a single point on its structures, strained to its own lattice but for HSE06 and r²SCAN+rVV10. On the cases calculated so far, the main method missed its check against published measurements, most of them taken from abstracts or at second hand: against solutes' measured enthalpies of segregation to elements' surfaces, the sign was right in 63 of 69. The size was off by 85% (0.33 eV) at the median of 30, and typically 1.7 times the measured one, and the order was right in 87% of the pairs whose measurements differ by over 30%."], "members": [{"member": "(1 1 0)", "PBEsol": -2.58, "r2SCAN": -2.3, "RPBE": -2.29, "r2SCAN+rVV10": -2.28}, {"member": "(1 0 0)", "note": "r²SCAN+rVV10 gave no result for the clean crystal. Its run crashed, or ran out of time or memory.", "PBEsol": -2.8, "r2SCAN": -2.17, "RPBE": -2.35}], "agreement": {"margin": 0.03, "all methods": {"on_each_member's_sign": {"agree": 2, "disagree": 0}, "on_each_pair's_order": {"agree": 0, "disagree": 1}}, "r2SCAN against PBEsol": {"on_each_member's_sign": {"agree": 2, "disagree": 0}, "on_each_pair's_order": {"agree": 0, "disagree": 1}, "mean_difference": 0.455, "mean_absolute_difference_as_percent_of_the_mean_size": 16.9, "mean_absolute_difference_in_changes_between_members_as_percent_of_their_mean_size": 159.1}, "RPBE against PBEsol": {"on_each_member's_sign": {"agree": 2, "disagree": 0}, "on_each_pair's_order": {"agree": 1, "disagree": 0}, "mean_difference": 0.37, "mean_absolute_difference_as_percent_of_the_mean_size": 13.8, "mean_absolute_difference_in_changes_between_members_as_percent_of_their_mean_size": 72.7}}}, {"quantity": "the change in the peak of the rigid traction, in per cent", "methods_and_checks": ["The work of separation is the energy to part the crystal at a cut, per unit area, and so is the sum of the two new faces' energies. The rigid one moves the two sides apart with no atom relaxed, and the traction is its slope with the opening. The relaxed work's change for each guest is the guest's energy on the new face less that in the crystal, which is the segregation energy in Rice and Wang's theory of embrittlement. A negative one weakens the crystal. The number of guests is fixed, as in a fast fracture, and every cell is neutral. PBEsol relaxed a member in VASP 6.6.1 (a patched build), and any other functional is a single point on its structures, strained to its own lattice but for HSE06 and r²SCAN+rVV10. On the cases calculated so far, the main method missed its check against published measurements, most of them taken from abstracts or at second hand: against solutes' measured enthalpies of segregation to elements' surfaces, the sign was right in 63 of 69. The size was off by 85% (0.33 eV) at the median of 30, and typically 1.7 times the measured one, and the order was right in 87% of the pairs whose measurements differ by over 30%."], "members": [{"member": "(1 1 0)", "PBEsol": -19.9, "r2SCAN": -15.6, "RPBE": -19.6, "r2SCAN+rVV10": -15.0}, {"member": "(1 0 0)", "note": "r²SCAN+rVV10 gave no result for the clean crystal. Its run crashed, or ran out of time or memory.", "PBEsol": -19.1, "r2SCAN": -17.5, "RPBE": -17.9}], "agreement": {"margin": 1.0, "all methods": {"on_each_member's_sign": {"agree": 2, "disagree": 0}, "on_each_pair's_order": {"agree": 0, "disagree": 1}}, "r2SCAN against PBEsol": {"on_each_member's_sign": {"agree": 2, "disagree": 0}, "on_each_pair's_order": {"agree": 0, "disagree": 0, "too_close_to_tell": 1}, "mean_difference": 2.95, "mean_absolute_difference_as_percent_of_the_mean_size": 15.1, "mean_absolute_difference_in_changes_between_members_as_percent_of_their_mean_size": null}, "RPBE against PBEsol": {"on_each_member's_sign": {"agree": 2, "disagree": 0}, "on_each_pair's_order": {"agree": 0, "disagree": 0, "too_close_to_tell": 1}, "mean_difference": 0.75, "mean_absolute_difference_as_percent_of_the_mean_size": 3.8, "mean_absolute_difference_in_changes_between_members_as_percent_of_their_mean_size": null}}}]}